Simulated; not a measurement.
{"formula": "Th2CoNiSi4", "space_group": "Amm2", "property": "plasma frequency and Fermi velocity", "method": {"name": "r²SCAN", "program": "The DFT code and BoltzTraP2 26.3.1", "known_error": "In our tests on 28 metals, its plasma frequencies missed the measured ones by 13% in the median and were mostly too high, most of all in the magnets Fe and FeSn, at 1.7 and 2.6 times the measured."}, "notes": ["BoltzTraP2 interpolated the bands from 1734 irreducible k-points. The sums over the Fermi surface are at 300 K, without spin–orbit coupling. The plasma frequency is Drude's, unscreened. All electrons are taken to have one mean free path λ, which isn't calculated. Correlations that make electrons heavier are left out."], "values": {"plasma_frequency_eV": 3.29, "rms_fermi_velocity_1e5_m_per_s": 4.85, "resistivity_times_mean_free_path_1e-16_ohm_m2": 23.4, "lowest_plasma_frequency_eV": 3.0, "highest_plasma_frequency_eV": 3.45, "resistivity_times_mean_free_path_along_best_axis_1e-16_ohm_m2": 21.9, "resistivity_times_mean_free_path_along_worst_axis_1e-16_ohm_m2": 26.4}, "structure": {"cell": {"a": 4.081, "b": 4.131, "c": 16.37}, "sites": [["Th", "2a", 0, 0, 0], ["Th", "2b", 0.5, 0, 0.2157], ["Co", "2a", 0, 0, 0.7902], ["Ni", "2b", 0.5, 0, 0.4289], ["Si", "2a", 0, 0, 0.3567], ["Si", "2a", 0, 0, 0.6508], ["Si", "2b", 0.5, 0, 0.5697], ["Si", "2b", 0.5, 0, 0.8577]], "relaxed_in": "r²SCAN", "starting_structure": "a guess, made by putting other elements into another crystal's structure, and relaxing or resizing it with learned potentials"}, "ground_state": {"method": "r²SCAN", "program": "dft", "energy_above_hull_meV_per_atom": 0, "magnetic_order": "none"}, "notes_on_the_results": {"notes": ["The plasma frequency is 3.45 eV along b, 3.40 along a and 3.00 along c, with a root mean square of 3.29. On their own k-mesh, these sums have 0.30 states per eV and atom at the Fermi level.", "The resistivity times λ is 21.9 × 10⁻¹⁶ Ω m² along b, 22.5 along a and 26.4 along c, with a harmonic mean of 23.4."]}, "run_times": {"this_property": ["r²SCAN single point with band energies (8 atoms, 320 k-points, bands at 102 k-points): 12 s on 4 vCPUs (AMD EPYC).", "r²SCAN single point with band energies, 6 runs (8 atoms, 320 k-points): from 7 s (bands at 258 k-points) to 23 s (bands at 1,734 k-points) on 16 vCPUs (AMD EPYC), summing to 74 s.", "BoltzTraP2, band interpolation and Boltzmann transport, 4 runs (8 atoms, 5 bands): from 3 s (102 irreducible k-points) to 22 s (1,734 irreducible k-points) on 4 vCPUs (AMD EPYC), summing to 38 s.", "Together these used 23 vCPU-minutes."]}}